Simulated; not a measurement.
{"material": "P6₃/mmc CaIn₂P₂(10-10) on F-43m InP(110)", "family": "junctions of semiconductors and insulators", "design": {"substrate": "InP", "film": "CaIn2P2", "fit": 1}, "method": "One abrupt interface between two stoichiometric slabs in vacuum, at 0 K, with the film strained to the substrate. Indices are on the axes of each space group's standard setting. Each crystal was relaxed beforehand in r²SCAN+rVV10 in VASP. The learned potential PET-MAD ranked its faces and endings, and with D3 chose the arrangement, and but for magnetic metals and some other magnets set the film's thinning and inner displacements and each slab's far face, which DFT holds as they are. r²SCAN+rVV10 in our DFT code (PAW, 480 eV, dipole correction) relaxed up to 6 Å on each side of the interface, and the same atoms of each slab alone, for up to three pairs of endings. The values are those of the pair with the highest work of separation less the cost of its two cuts, which is the potential's less what the bare slabs gain in DFT. Band edges are those of the unstrained bulk crystals in HSE06, plus any spin–orbit shift from r²SCAN in VASP, lined up by the atoms' potentials in each slab's middle, and followed to the interface along any field there.", "check_against_measurements": {"summary": "The valence offsets were compared with published measurements on 103 pairs, whatever face was measured, and the conduction offsets on 40, many of them derived from measured gaps. They were 0.91 and 0.93 eV off (root mean square). Half of the valence offsets were within 0.38 eV, but 19 missed by over 1 eV, and the worst by 3.9 eV. Sorted afterwards, those with a face that is said to be made neutral by a partly filled plane, or with a warning of a field, did no better than predicting no change, and those with a gap of over 6 eV were about 1.2 eV off. The work and the dipole are unchecked. About a fifth of the library was added after this comparison: most of its magnets, ordered alloys and semimetals, every crystal of over 24 atoms, and those with Pr, Nd or a noble gas.", "properties": {"valence offset": {"bar": "missed, with a mean error in a change of 0.92 eV, against a bar of 0.35 and 1.76 for predicting no change", "least_change_taken_as_resolved": "0.95 eV"}, "conduction offset": {"bar": "missed, with a mean error in a change of 0.70 eV, against a bar of 0.35 and 1.42 for predicting no change", "least_change_taken_as_resolved": "0.95 eV"}}}, "known_limit": "Our DFT code often warns that a k-mesh, which is shifted off Γ, lacks the crystal's symmetry. For 107 bulk crystals with that warning, the HSE06 gaps were within 0.1 eV of VASP's. Its effect on the slabs is untested.", "warnings": ["Nothing tests how far the two crystals would react in time, or whether this interface could be grown. Other faces, endings or oxygen contents can give very different values."], "caution": "Some of these results are doubtful; see the notes after them.", "substrate": {"formula": "InP", "space_group": "F-43m", "lattice_lengths_A": [5.886, 5.886, 5.886], "face": "(110)", "cells_in_the_ending": 1, "outer_planes_before_relaxing": "InP, InP at 2.1 Å", "on_the_relaxed_bare_face": "each element's outermost atom lies at a depth of 0.0 Å for P and 0.7 Å for In", "hse06_gap_eV": 1.38, "r2scan_rvv10_gap_without_spin_orbit_coupling_eV": 1.06, "spin_orbit_coupling_included": true, "bare_ionisation_energy_eV": 5.62, "bare_electron_affinity_eV": 4.24}, "film": {"formula": "CaIn2P2", "space_group": "P6_3/mmc", "lattice_lengths_A": [4.036, 4.036, 17.422], "face": "(10-10)", "cells_in_the_ending": 1, "outer_planes_before_relaxing": "In₂, P₂ at 1.2 Å, Ca₂ at 2.3 Å", "on_the_relaxed_bare_face": "each element's outermost atom lies at a depth of 0.0 Å for In, 0.5 Å for P and 1.8 Å for Ca", "note": "The lattice lengths are the unstrained crystal's, and the bare levels the strained film's.", "hse06_gap_eV": 1.14, "r2scan_rvv10_gap_without_spin_orbit_coupling_eV": 0.86, "spin_orbit_coupling_included": true, "bare_ionisation_energy_eV": 3.35, "bare_electron_affinity_eV": 2.21}, "fit": "1 cell of CaIn₂P₂(10-10) on 3 of InP(110), with [1-210] along [1-10], in 73.5 Å² and 136 atoms; the film is strained by +3.1% and +1.4% in the plane and −1.4% along its normal", "values": {"valence_offset_eV": 1.24, "conduction_offset_eV": 0.99, "work_of_separation_J_per_m2": 0.82, "shortest_distance_across_A": 2.54, "interface_dipole_eV": -1.03, "alignment": "staggered (type II), with the lower conduction edge in InP and the higher valence edge in CaIn₂P₂"}, "standard_errors": {"valence_offset_eV": 0.2, "conduction_offset_eV": 0.2, "interface_dipole_eV": 0.2}, "definitions": {"valence_offset_eV": "The film's valence edge less the substrate's.", "conduction_offset_eV": "The film's conduction edge less the substrate's.", "work_of_separation_J_per_m2": "The energy to part the interface into two relaxed slabs, with the film still strained.", "shortest_distance_across_A": "The shortest distance between an atom of the substrate and one of the film.", "interface_dipole_eV": "How far joining raises the film's levels against the substrate's, from where a common vacuum level puts them.", "standard_errors": "Rough allowances for tied endings, a field in a slab, charge in r²SCAN's bands or a semimetal's gap on the k-mesh. They aren't statistical, and leave out the method's own error."}, "search": ["the learned potential PET-MAD, with D3's dispersion, relaxed 32 placings, and has a work of separation of 0.81 J/m² for this one", "InP ends, before relaxing and in one cell of its face, in InP, InP at 2.1 Å", "CaIn₂P₂ ends, before relaxing and in one cell of its face, in In₂, P₂ at 1.2 Å, Ca₂ at 2.3 Å"], "other_endings": [], "bonding": "shortest distance across 2.54 Å (P–In, the film's atom first); contacts within 1.17 times their covalent radii and 0.7 Å of both atoms' shortest: P–In 2.7 per nm² at 2.54–2.70 Å, In–P 1.4 per nm² at 2.55 Å, Ca–P 2.7 per nm² at 2.98–3.00 Å", "structure": {"cell_A": [[4.162, 0.0, 0.0], [0.0, 17.658, 0.0], [0.0, 0.0, 60.48]], "symbols": "In P In P In P In P In P In P In P In P In P In P In P In P In P In P In P In P In P In P In P In P In P In P In P In P In P In P In P In P In P In P In P In P In P In In P P Ca Ca In In P P In In P P Ca Ca In In P P In In P P Ca Ca In In P P In In P P Ca Ca In In P P In In P P Ca Ca In In P P In In P P Ca Ca In In P P In In P P Ca Ca P P In In", "substrate_atoms": 66, "positions_from_the_learned_potential_A": [[4.16, 17.24, 7.46], [2.08, 4.23, 6.8], [2.08, 2.93, 9.02], [0.0, 1.47, 9.12], [0.0, 17.64, 11.21], [2.08, 4.38, 11.15], [2.08, 2.94, 13.26], [0.0, 1.47, 13.26], [0.0, 0.0, 15.34], [2.08, 4.41, 15.34], [2.08, 2.94, 17.42], [0.0, 1.47, 17.42], [0.0, 0.0, 19.5], [2.08, 4.41, 19.5], [2.08, 2.94, 21.58], [0.0, 1.47, 21.58], [4.16, 17.6, 23.62], [2.08, 4.44, 23.61], [2.08, 2.84, 25.56], [4.16, 1.4, 25.7], [4.16, 17.54, 27.74], [2.07, 4.35, 27.55], [4.16, 5.47, 7.46], [2.08, 10.12, 6.8], [2.08, 8.82, 9.02], [0.0, 7.35, 9.12], [0.0, 5.87, 11.21], [2.08, 10.27, 11.15], [2.08, 8.83, 13.26], [0.0, 7.36, 13.26], [0.0, 5.89, 15.34], [2.08, 10.3, 15.34], [2.08, 8.83, 17.42], [0.0, 7.36, 17.42], [0.0, 5.89, 19.5], [2.08, 10.3, 19.5], [2.08, 8.83, 21.58], [0.0, 7.36, 21.58], [4.16, 5.9, 23.65], [2.08, 10.32, 23.69], [2.08, 8.84, 25.79], [4.16, 7.39, 25.73], [4.15, 5.82, 27.71], [2.07, 10.2, 28.03], [4.16, 11.35, 7.46], [2.08, 16.01, 6.8], [2.08, 14.7, 9.02], [0.0, 13.24, 9.12], [0.0, 11.75, 11.21], [2.08, 16.15, 11.15], [2.08, 14.72, 13.26], [0.0, 13.24, 13.26], [0.0, 11.77, 15.34], [2.08, 16.19, 15.34], [2.08, 14.72, 17.42], [0.0, 13.24, 17.42], [0.0, 11.77, 19.5], [2.08, 16.19, 19.5], [2.08, 14.72, 21.58], [0.0, 13.24, 21.58], [4.16, 11.8, 23.65], [2.08, 16.13, 23.71], [2.08, 14.79, 25.91], [4.16, 13.3, 25.77], [4.15, 11.47, 27.45], [2.08, 16.12, 28.08], [2.07, 11.18, 53.67], [2.08, 13.98, 53.68], [4.16, 15.31, 53.05], [4.16, 9.86, 53.04], [2.08, 8.0, 51.74], [2.07, 17.16, 51.74], [4.16, 11.17, 50.66], [4.16, 14.0, 50.66], [4.15, 1.12, 50.75], [4.16, 6.38, 50.76], [2.08, 5.16, 49.71], [2.07, 2.35, 49.7], [2.08, 15.16, 49.58], [2.08, 10.0, 49.57], [4.16, 8.08, 48.42], [4.15, 17.08, 48.42], [2.08, 11.18, 47.24], [2.08, 13.97, 47.24], [2.07, 1.15, 47.27], [2.08, 6.35, 47.28], [0.0, 5.14, 46.15], [4.15, 2.35, 46.15], [4.16, 15.17, 46.12], [4.16, 9.98, 46.12], [2.08, 8.16, 44.98], [2.08, 16.99, 44.98], [4.16, 11.18, 43.8], [4.16, 13.97, 43.8], [4.15, 1.15, 43.83], [0.0, 6.35, 43.83], [2.09, 5.14, 42.71], [2.07, 2.35, 42.7], [2.08, 15.17, 42.68], [2.08, 9.98, 42.67], [4.16, 8.16, 41.53], [4.16, 16.99, 41.53], [2.08, 11.18, 40.35], [2.08, 13.97, 40.35], [2.07, 1.15, 40.38], [2.08, 6.35, 40.39], [0.0, 5.14, 39.26], [4.15, 2.35, 39.26], [4.16, 15.17, 39.23], [4.16, 9.98, 39.23], [2.08, 8.16, 38.08], [2.08, 16.99, 38.08], [4.16, 11.18, 36.9], [4.16, 13.97, 36.91], [4.15, 1.15, 36.94], [0.0, 6.35, 36.94], [2.09, 5.14, 35.82], [2.07, 2.35, 35.81], [2.08, 15.17, 35.78], [2.08, 9.98, 35.78], [4.16, 8.37, 34.53], [4.15, 16.83, 34.63], [2.07, 11.3, 33.4], [2.08, 14.08, 33.3], [2.07, 1.03, 33.54], [2.08, 6.44, 33.43], [4.16, 4.85, 33.18], [4.15, 2.12, 32.52], [4.16, 15.27, 32.24], [4.15, 10.15, 32.29], [2.07, 8.98, 30.75], [2.07, 16.74, 30.99], [4.15, 1.44, 29.98], [4.15, 6.94, 29.99], [2.07, 5.55, 30.77], [2.07, 2.96, 29.66]], "relaxed_positions_A": [[4.16, 17.24, 7.46], [2.08, 4.23, 6.8], [2.08, 2.93, 9.02], [0.0, 1.47, 9.12], [0.0, 17.64, 11.21], [2.08, 4.38, 11.15], [2.08, 2.94, 13.26], [0.0, 1.47, 13.26], [0.0, 0.0, 15.34], [2.08, 4.41, 15.34], [2.08, 2.94, 17.42], [0.0, 1.47, 17.42], [0.0, 0.0, 19.5], [2.08, 4.41, 19.5], [2.08, 2.94, 21.58], [0.0, 1.47, 21.58], [4.16, 17.59, 23.63], [2.08, 4.44, 23.61], [2.08, 2.84, 25.57], [4.16, 1.4, 25.7], [4.16, 17.55, 27.77], [2.07, 4.36, 27.53], [4.16, 5.47, 7.46], [2.08, 10.12, 6.8], [2.08, 8.82, 9.02], [0.0, 7.35, 9.12], [0.0, 5.87, 11.21], [2.08, 10.27, 11.15], [2.08, 8.83, 13.26], [0.0, 7.36, 13.26], [0.0, 5.89, 15.34], [2.08, 10.3, 15.34], [2.08, 8.83, 17.42], [0.0, 7.36, 17.42], [0.0, 5.89, 19.5], [2.08, 10.3, 19.5], [2.08, 8.83, 21.58], [0.0, 7.36, 21.58], [4.16, 5.9, 23.67], [2.08, 10.32, 23.69], [2.08, 8.85, 25.81], [4.16, 7.4, 25.73], [4.16, 5.82, 27.73], [2.08, 10.19, 28.04], [4.16, 11.35, 7.46], [2.08, 16.01, 6.8], [2.08, 14.7, 9.02], [0.0, 13.24, 9.12], [0.0, 11.75, 11.21], [2.08, 16.15, 11.15], [2.08, 14.72, 13.26], [0.0, 13.24, 13.26], [0.0, 11.77, 15.34], [2.08, 16.19, 15.34], [2.08, 14.72, 17.42], [0.0, 13.24, 17.42], [0.0, 11.77, 19.5], [2.08, 16.19, 19.5], [2.08, 14.72, 21.58], [0.0, 13.24, 21.58], [4.16, 11.8, 23.67], [2.08, 16.12, 23.71], [2.08, 14.8, 25.93], [4.16, 13.3, 25.77], [4.16, 11.47, 27.48], [2.08, 16.12, 28.1], [2.07, 11.17, 53.67], [2.07, 13.97, 53.68], [4.15, 15.3, 53.05], [4.15, 9.84, 53.04], [2.07, 7.98, 51.74], [2.07, 17.14, 51.74], [4.15, 11.15, 50.65], [4.15, 13.98, 50.66], [4.15, 1.1, 50.75], [4.16, 6.36, 50.75], [2.08, 5.14, 49.7], [2.07, 2.33, 49.69], [2.07, 15.14, 49.57], [2.07, 9.99, 49.57], [4.16, 8.06, 48.42], [4.15, 17.06, 48.42], [2.07, 11.16, 47.24], [2.08, 13.96, 47.24], [2.07, 1.13, 47.27], [2.08, 6.33, 47.28], [0.0, 5.13, 46.15], [4.15, 2.34, 46.15], [4.15, 15.16, 46.12], [4.16, 9.96, 46.11], [2.08, 8.15, 44.97], [2.07, 16.98, 44.97], [4.15, 11.16, 43.79], [4.16, 13.96, 43.8], [4.15, 1.13, 43.82], [-0.0, 6.33, 43.83], [2.08, 5.13, 42.71], [2.07, 2.34, 42.7], [2.07, 15.16, 42.67], [2.08, 9.96, 42.67], [4.16, 8.15, 41.53], [4.15, 16.98, 41.53], [2.07, 11.16, 40.35], [2.08, 13.96, 40.35], [2.07, 1.13, 40.38], [2.08, 6.33, 40.38], [0.0, 5.13, 39.26], [4.15, 2.34, 39.25], [4.15, 15.16, 39.23], [4.16, 9.96, 39.22], [2.08, 8.15, 38.08], [2.07, 16.98, 38.08], [4.15, 11.16, 36.9], [4.16, 13.96, 36.9], [4.15, 1.13, 36.93], [-0.0, 6.33, 36.94], [2.08, 5.13, 35.81], [2.07, 2.34, 35.81], [2.07, 15.16, 35.78], [2.08, 9.96, 35.78], [4.16, 8.38, 34.53], [4.15, 16.8, 34.63], [2.07, 11.28, 33.41], [2.07, 14.07, 33.32], [2.07, 0.99, 33.53], [2.08, 6.44, 33.43], [4.16, 4.84, 33.14], [4.15, 2.08, 32.52], [4.16, 15.25, 32.22], [4.16, 10.15, 32.29], [2.07, 9.0, 30.77], [2.07, 16.73, 31.03], [4.15, 1.48, 29.95], [4.16, 6.95, 30.0], [2.08, 5.57, 30.81], [2.07, 3.01, 29.69]], "largest_force_eV_per_A": 0.05}, "notes_on_the_results": {"warnings": ["Alone, the slab of CaIn₂P₂ has states deep in its gap, as a face that isn't fully reconstructed does. Its bare levels, the dipole and the work may therefore be far from a real surface's, and so may the line-up where the crystals hardly bond.", "In r²SCAN's narrower gaps the two crystals' bands overlap, so charge that passes between them may make the offsets too small.", "The joined cell has rearranged, moving an atom of In in CaIn₂P₂ by 1.9 Å, and another search could end elsewhere."]}, "run_times": ["structure search with the learned potential PET-MAD and D3 (136 atoms): 297 s on 16 vCPUs (AMD EPYC).", "r²SCAN+rVV10 potentials and edges of a bulk crystal in our DFT code, 2 runs (2 to 10 atoms): 13 to 14 s each on 16 vCPUs (Intel Xeon).", "HSE06 band edges of a bulk crystal in our DFT code, 2 runs (2 to 10 atoms): 13 to 19 s each on 16 vCPUs (Intel Xeon).", "r²SCAN+rVV10 relaxation of a slab in our DFT code, 3 runs (66 to 136 atoms): 61 to 245 s each on 16 vCPUs (AMD EPYC).", "r²SCAN+rVV10 single point of a slab in our DFT code, 3 runs (66 to 136 atoms): 73 to 288 s each on 16 vCPUs (AMD EPYC, Intel Xeon)."]}